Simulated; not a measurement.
{"formula": "LaMg3Rh8", "space_group": "R3m", "property": "Bader charges", "method": {"name": "r²SCAN, with Bader's analysis of the density", "program": "our DFT code", "known_error": "In our tests on over 100 crystals, our DFT code's and VASP's mean charges of an element differed by 0.01 e in the median, and by about 0.3 e at most, in perchlorates, where our DFT code's match a calculation with all the electrons."}, "notes": ["Sites are numbered by element in the order of the structure's list, and are given only where an element's atoms differ by 0.05 e or more.", "A Bader charge is not an oxidation state: in a salt it's usually smaller, and in an alloy it also counts how the atoms share the space.", "Our own script averages the atoms' charges, and gives any maximum of the density on a bond between two like atoms of a non-metal or metalloid to those atoms.", "Electrons between the atoms, as in an electride, count as an atom's unless the density has a maximum there."], "values": {"mean_charges_e": {"La": 1.45, "Mg": 1.61, "Rh": -0.79}, "charges_of_unlike_sites_e": {"Rh1": -0.74, "Rh2": -0.8, "Rh3": -0.85, "Rh4": -0.73}, "mean_basin_volumes_Å3": {"Mg": 6.2, "La": 19.4, "Rh": 20.4}}, "structure": {"cell": {"a": 5.204, "c": 25.673}, "sites": [["Mg", "3a", 0, 0, 0], ["Mg", "3a", 0, 0, 0.1163], ["Mg", "3a", 0, 0, 0.4829], ["La", "3a", 0, 0, 0.6127], ["Rh", "3a", 0, 0, 0.3008], ["Rh", "3a", 0, 0, 0.8], ["Rh", "9b", 0.165, 0.835, 0.386], ["Rh", "9b", 0.1674, 0.8326, 0.8809]], "relaxed_in": "r²SCAN", "starting_structure": "a guess, made by putting other elements into a known structure and scaling its cell"}, "ground_state": {"method": "r²SCAN", "program": "our DFT code", "energy_above_hull_meV_per_atom": 75, "magnetic_order": "none"}, "run_times": {"this_property": ["Our DFT code, r²SCAN single point with Bader charges (12 atoms, 500 k-points): 71 s on 4 vCPUs (Intel Xeon)."]}}